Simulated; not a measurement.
{"series": "added HX (6.3 per nm²), on a rearranged form of amorphous Ta₂O₅ with OH", "what_changes": "the halogen X", "about": "These values are gathered from the members' own records, and the series may have further members that aren't given here. A pair of members is compared in the methods that have both. The methods disagree on it if two put it in opposite orders, each by more than any stated margin, and it's otherwise too close to tell if one is within that margin. Signs are counted likewise. A percentage is null where the mean size is within the margin. Agreement between methods doesn't show that they're right.", "quantities": [{"quantity": "the mean energy of HX(g) → HX(surface, split or whole), in eV", "methods_and_checks": ["r²SCAN+rVV10, on the lowest structures that a search on learned potentials and DFT's relaxations found. A mean or a change counts from the starting surface. RPBE, rev-vdW-DF2 and HSE06 are single points on the r²SCAN+rVV10 structures and lattice, and of those only rev-vdW-DF2 has dispersion. The cell keeps the untreated lattice, so a modified layer can be strained. Energies have no zero-point, thermal or spin–orbit terms, and none is a barrier. These values haven't been checked against measurements. The starting surface is a rearranged form, which a search with nothing added found below the surface as it was first made."], "members": [{"member": "F", "note": "Back bonds broken in the cell: 6. Added atoms that lie beneath a neighbour, other than H on N, O or a halogen: 0. Atoms other than H, N, O, S and halogens that lie over 1.2 Å from the starting places that they best match: 1 Ta (up to 2.3 Å; 1 lifted by over 1.5 Å, and at most 1.8). Still whole: 0 of the 8 HF. New bonds among the surface's own atoms: 2 Ta–O. These changes count from the rearranged start. Of the back bonds of the surface as it was first made it breaks fewer (4), so some may only undo that rearrangement. New bonds to the starting surface's terminal groups aren't counted, though those can take part. Formed, and still on the surface: 3 H₂O and 1 H₃O⁺.", "r²SCAN+rVV10": -1.18, "RPBE": -0.81, "rev-vdW-DF2": -1.06, "HSE06": -1.01}, {"member": "Cl", "note": "Back bonds broken in the cell: 4. Added atoms that lie beneath a neighbour, other than H on N, O or a halogen: 0. Atoms other than H, N, O, S and halogens that lie over 1.2 Å from the starting places that they best match: 3 Ta (up to 2.6 Å; 1 lifted by over 1.5 Å, and at most 1.8). Still whole: 0 of the 8 HCl. New bonds among the surface's own atoms: 2 Ta–O. These changes count from the rearranged start. Of the back bonds of the surface as it was first made it breaks fewer (2), so some may only undo that rearrangement. New bonds to the starting surface's terminal groups aren't counted, though those can take part. Formed, and still on the surface: 3 H₂O (2 bonded to an atom of the surface) and 1 H₃O⁺.", "r²SCAN+rVV10": -0.87, "RPBE": -0.38, "rev-vdW-DF2": -0.78, "HSE06": -0.65}], "agreement": {"margin": 0.03, "all methods": {"on_each_member's_sign": {"agree": 2, "disagree": 0}, "on_each_pair's_order": {"agree": 1, "disagree": 0}}, "RPBE against r²SCAN+rVV10": {"on_each_member's_sign": {"agree": 2, "disagree": 0}, "on_each_pair's_order": {"agree": 1, "disagree": 0}, "mean_difference": 0.43, "mean_absolute_difference_as_percent_of_the_mean_size": 42.0, "mean_absolute_difference_in_changes_between_members_as_percent_of_their_mean_size": 38.7}, "rev-vdW-DF2 against r²SCAN+rVV10": {"on_each_member's_sign": {"agree": 2, "disagree": 0}, "on_each_pair's_order": {"agree": 1, "disagree": 0}, "mean_difference": 0.105, "mean_absolute_difference_as_percent_of_the_mean_size": 10.2, "mean_absolute_difference_in_changes_between_members_as_percent_of_their_mean_size": 9.7}, "HSE06 against r²SCAN+rVV10": {"on_each_member's_sign": {"agree": 2, "disagree": 0}, "on_each_pair's_order": {"agree": 1, "disagree": 0}, "mean_difference": 0.195, "mean_absolute_difference_as_percent_of_the_mean_size": 19.0, "mean_absolute_difference_in_changes_between_members_as_percent_of_their_mean_size": 16.1}}}, {"quantity": "the rise of the vacuum level over the slab's inside, in eV", "methods_and_checks": ["r²SCAN+rVV10, on the lowest structures that a search on learned potentials and DFT's relaxations found. A mean or a change counts from the starting surface. RPBE, rev-vdW-DF2 and HSE06 are single points on the r²SCAN+rVV10 structures and lattice, and of those only rev-vdW-DF2 has dispersion. The cell keeps the untreated lattice, so a modified layer can be strained. Energies have no zero-point, thermal or spin–orbit terms, and none is a barrier. These values haven't been checked against measurements. The starting surface is a rearranged form, which a search with nothing added found below the surface as it was first made. A rebuilt layer's shift of levels depends on the structure that its search ended in, which all the methods share. In 76 such layers a second search moved it by a mean 22% (0.24 eV) in r²SCAN+rVV10, and by up to 2 eV, with a change of sign. It moved 78 plain overlayers' shifts by a mean 4%, and seven of those by 0.05 to 0.5 eV."], "members": [{"member": "F", "r²SCAN+rVV10": 0.31, "RPBE": 0.3, "rev-vdW-DF2": 0.31, "HSE06": 0.31}, {"member": "Cl", "r²SCAN+rVV10": 0.32, "RPBE": 0.38, "rev-vdW-DF2": 0.33, "HSE06": 0.25}], "agreement": {"margin": 0.03, "all methods": {"on_each_member's_sign": {"agree": 2, "disagree": 0}, "on_each_pair's_order": {"agree": 0, "disagree": 1}}, "RPBE against r²SCAN+rVV10": {"on_each_member's_sign": {"agree": 2, "disagree": 0}, "on_each_pair's_order": {"agree": 0, "disagree": 0, "too_close_to_tell": 1}, "mean_difference": 0.025, "mean_absolute_difference_as_percent_of_the_mean_size": 11.1, "mean_absolute_difference_in_changes_between_members_as_percent_of_their_mean_size": null}, "rev-vdW-DF2 against r²SCAN+rVV10": {"on_each_member's_sign": {"agree": 2, "disagree": 0}, "on_each_pair's_order": {"agree": 0, "disagree": 0, "too_close_to_tell": 1}, "mean_difference": 0.005, "mean_absolute_difference_as_percent_of_the_mean_size": 1.6, "mean_absolute_difference_in_changes_between_members_as_percent_of_their_mean_size": null}, "HSE06 against r²SCAN+rVV10": {"on_each_member's_sign": {"agree": 2, "disagree": 0}, "on_each_pair's_order": {"agree": 0, "disagree": 0, "too_close_to_tell": 1}, "mean_difference": -0.035, "mean_absolute_difference_as_percent_of_the_mean_size": 11.1, "mean_absolute_difference_in_changes_between_members_as_percent_of_their_mean_size": null}}}, {"quantity": "the energy to take off TaX₅(g), in eV", "methods_and_checks": ["r²SCAN+rVV10. Each value is one local removal from the lowest structure that a search found, with ligands from within 5 Å. What stays behind was only relaxed, so a value is an upper bound, and can jump by several eV between members with the atom that was within reach and how well its hole heals. All the methods share those structures, so their agreement doesn't make such a jump a trend in etching. None has been checked against a measurement. RPBE, rev-vdW-DF2 and HSE06 are single points on the r²SCAN+rVV10 structures and lattice, and of those only rev-vdW-DF2 has dispersion. The cell keeps the untreated lattice, so a modified layer can be strained. Energies have no zero-point, thermal or spin–orbit terms, and none is a barrier."], "members": [{"member": "F", "note": "Bonds cut: 4 Ta–O and 3 Ta–F. It had 2 of its 5 ligands, and took 3 from other atoms.", "r²SCAN+rVV10": 5.85, "RPBE": 3.78, "rev-vdW-DF2": 5.12, "HSE06": 5.05}, {"member": "Cl", "note": "Bonds cut: 2 Ta–Cl and 4 Ta–O. It had 2 of its 5 ligands, and took 3 from other atoms.", "r²SCAN+rVV10": 4.11, "RPBE": 1.31, "rev-vdW-DF2": 3.52, "HSE06": 2.75}], "agreement": {"margin": 0.03, "all methods": {"on_each_member's_sign": {"agree": 2, "disagree": 0}, "on_each_pair's_order": {"agree": 1, "disagree": 0}}, "RPBE against r²SCAN+rVV10": {"on_each_member's_sign": {"agree": 2, "disagree": 0}, "on_each_pair's_order": {"agree": 1, "disagree": 0}, "mean_difference": -2.44, "mean_absolute_difference_as_percent_of_the_mean_size": 48.9, "mean_absolute_difference_in_changes_between_members_as_percent_of_their_mean_size": 42.0}, "rev-vdW-DF2 against r²SCAN+rVV10": {"on_each_member's_sign": {"agree": 2, "disagree": 0}, "on_each_pair's_order": {"agree": 1, "disagree": 0}, "mean_difference": -0.66, "mean_absolute_difference_as_percent_of_the_mean_size": 13.3, "mean_absolute_difference_in_changes_between_members_as_percent_of_their_mean_size": 8.0}, "HSE06 against r²SCAN+rVV10": {"on_each_member's_sign": {"agree": 2, "disagree": 0}, "on_each_pair's_order": {"agree": 1, "disagree": 0}, "mean_difference": -1.08, "mean_absolute_difference_as_percent_of_the_mean_size": 21.7, "mean_absolute_difference_in_changes_between_members_as_percent_of_their_mean_size": 32.2}}}, {"quantity": "the energy to take off H₂O(g), in eV", "methods_and_checks": ["r²SCAN+rVV10. Each value is one local removal from the lowest structure that a search found, with ligands from within 5 Å. What stays behind was only relaxed, so a value is an upper bound, and can jump by several eV between members with the atom that was within reach and how well its hole heals. All the methods share those structures, so their agreement doesn't make such a jump a trend in etching. None has been checked against a measurement. RPBE, rev-vdW-DF2 and HSE06 are single points on the r²SCAN+rVV10 structures and lattice, and of those only rev-vdW-DF2 has dispersion. The cell keeps the untreated lattice, so a modified layer can be strained. Energies have no zero-point, thermal or spin–orbit terms, and none is a barrier."], "members": [{"member": "F", "note": "Bonds cut: none. It had 2 of its 2 ligands already.", "r²SCAN+rVV10": 0.94, "RPBE": 0.4, "rev-vdW-DF2": 0.87, "HSE06": 0.67}, {"member": "Cl", "note": "Bonds cut: none. It had 2 of its 2 ligands already.", "r²SCAN+rVV10": 0.78, "RPBE": 0.4, "rev-vdW-DF2": 0.75, "HSE06": 0.62}], "agreement": {"margin": 0.03, "all methods": {"on_each_member's_sign": {"agree": 2, "disagree": 0}, "on_each_pair's_order": {"agree": 0, "disagree": 0, "too_close_to_tell": 1}}, "RPBE against r²SCAN+rVV10": {"on_each_member's_sign": {"agree": 2, "disagree": 0}, "on_each_pair's_order": {"agree": 0, "disagree": 0, "too_close_to_tell": 1}, "mean_difference": -0.46, "mean_absolute_difference_as_percent_of_the_mean_size": 53.5, "mean_absolute_difference_in_changes_between_members_as_percent_of_their_mean_size": 100.0}, "rev-vdW-DF2 against r²SCAN+rVV10": {"on_each_member's_sign": {"agree": 2, "disagree": 0}, "on_each_pair's_order": {"agree": 1, "disagree": 0}, "mean_difference": -0.05, "mean_absolute_difference_as_percent_of_the_mean_size": 5.8, "mean_absolute_difference_in_changes_between_members_as_percent_of_their_mean_size": 25.0}, "HSE06 against r²SCAN+rVV10": {"on_each_member's_sign": {"agree": 2, "disagree": 0}, "on_each_pair's_order": {"agree": 1, "disagree": 0}, "mean_difference": -0.215, "mean_absolute_difference_as_percent_of_the_mean_size": 25.0, "mean_absolute_difference_in_changes_between_members_as_percent_of_their_mean_size": 68.7}}}]}